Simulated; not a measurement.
{"reaction": "Al(CH3O)Cl2 + CH3OH → Al(CH3O)2Cl + HCl", "what": "Protolysis in the gas: the CH3O of CH3OH takes the place of Cl on Al, and that leaves with its H.", "about": "One reaction of two uncharged molecules in the gas. The first is a precursor for atomic layer or chemical vapour deposition, a fragment of one or the product of its earlier exchanges, and the other a co-reactant, etchant, by-product or radical that it may meet. Such reactions run where doses overlap, and are only analogues of those on a surface. The reaction was listed by rule, so the same pair may react faster in another way, and its molecules may never have been made. Each is taken as a monomer, though some, such as BH3 and many of Al's, dimerise. Formulas show which atoms are joined, and no multiple bonds.", "method": {"program": "PySCF 2.15.1, in Gaussian basis sets with density fitting. Elements beyond Kr have scalar-relativistic core potentials, and lighter ones no relativity.", "search": "The learned potential OrbMol-v2 searched each molecule's shapes, conformers and spins. It sought the path from random guesses with the bonds half made, and by drawing the free molecules together, and followed each saddle down on both sides. Isomers of one complex are taken to interconvert freely.", "structures": "The lowest few forms of each molecule and the lowest path's saddles were relaxed in ωB97X-D3(BJ), in def2-TZVP with def2-SVP on C and H. So were that path's intermediates, and the reactants' complex and the deepest one where the potential binds them by over 34 kJ/mol, in one whole spin. That functional also gave the harmonic vibrations (by finite differences), the dipoles, the Mayer bond orders and the Hirshfeld charges, whose free atoms are spherical, spin-restricted Hartree–Fock ones.", "energies": "Single points on those structures in def2-TZVPD, with no counterpoise correction. ωB97M-V is the main method, and each molecule has the spin that is lowest in it. Open shells are unrestricted, and so is a singlet saddle, pair's complex or molecule with a partly filled d shell, where ωB97X-D3(BJ) finds that lower. Those states were tested for stability only in that functional, from which the others start. The d⁰ molecules of Cr, Ru and Os were tested too, unless a doubt says otherwise, but are taken as open shells only where all four functionals prefer that by 8 kJ/mol or more, since exact exchange favours it. Other singlet molecules are restricted and untested. r²SCAN has no exact exchange, and usually puts barriers too low. Spin–orbit coupling is left out, but for the levels of free O, OH and halogen atoms, which are from separate first-order PBE0 runs in our DFT code.", "CCSD(T)": "On restricted Hartree–Fock orbitals with a frozen core, in def2-TZVPP, plus MP2's change on going to def2-QZVPP. It isn't extrapolated to a complete basis. Transition metals' outer s and p shells, and the d shells of Ga to Br and In to I, are correlated in these valence bases with no counterpoise correction, which overbinds their saddles and complexes (by up to 26 kJ/mol, or 39%, in a few tests in MP2).", "thermal_terms": "Ideal gases at 1 bar, of rigid rotors with unscaled harmonic vibrations, each in one conformer. The entropy of modes under about 100 cm⁻¹ is damped by Grimme's formula. All the methods share these terms.", "rates": "Transition-state theory from the free reactants over each saddle, with Eckart's tunnelling. That is in series with their meeting, as hard spheres 5 Å across, and with the products' parting, by detailed balance with such a meeting (or for a single product, with its falling apart at kT/h). They're forward rates, in the limit of high pressure, with any complex in a steady state. An error of 10 kJ/mol changes one eightfold at 300 °C. The shared entropies' error can be tenfold too, and isn't in the spread."}, "known_errors": ["Against measurements on small molecules, ωB97M-V missed three of our five marks. Its reaction enthalpies are off by 7 kJ/mol on average (8%) in 27 cases with no transition metal, which passed, and by 20 (24%) in 14 with one, which missed. Its 16 rates of abstraction are off threefold on average, which passed. Its 12 other rates are off twentyfold, and their changes between like cases by 106%, which missed. The worst are its only two of transition metals: Ti(NMe2)4 with NH3 is ten million times too slow, for no known reason, and Fe(CO)4 with H2, which changes spin, 20,000 times too fast. Its 20 activation energies are off by 7 kJ/mol (42%), which missed. In that order CCSD(T), which lacks that Ti case, is off by 6%, 16%, elevenfold, eightfold and 21%. Four more cases have no calculated rate. Nearly all the rates are of silanes and germanes, and none is of Mo, W, Ru, Rh or Ir, nor of an exchange between centres, a silylation, an addition to an oxo or a transfer of O.", "In 47 random cases with a rate, most of them small, a separate search from other random starts gave one over ten times higher in 1 (2%), by 300,000 times, and over ten times lower in 2.", "DFT refines only the potential's lowest saddle for a stage, unless that fails. "], "molecules": {"Al(CH3O)Cl2": {"spin": "singlet", "reacting_bonds": ["Al–Cl 2.08 Å, order 1.22"], "charges_e": ["Al +0.60"], "dipole_D": 1.83, "symmetry_number": 1}, "CH3OH": {"spin": "singlet", "reacting_bonds": ["H–O 0.96 Å, order 0.98"], "dipole_D": 1.78, "symmetry_number": 1}, "Al(CH3O)2Cl": {"spin": "singlet", "reacting_bonds": ["Al–O 1.67 Å, order 1.22"], "charges_e": ["Al +0.67"], "dipole_D": 0.19, "symmetry_number": 2}, "HCl": {"spin": "singlet", "reacting_bonds": ["H–Cl 1.28 Å, order 0.99"], "dipole_D": 1.26, "symmetry_number": 1}}, "reaction_enthalpy_at_298_K_kJ_mol": {"ωB97M-V": 19.6, "PW6B95-D3(BJ)": 20.9, "PBE0-D3(BJ)": 24.2, "r²SCAN-D4": 20.6, "CCSD(T)": 19.0, "range": "5.2 kJ/mol, 25% of their mean size", "signs": "agree"}, "of_which_zero_point_kJ_mol": -10.1, "reaction_entropy_at_298_K_J_mol_K": -22.3, "ωB97M-V_reaction_free_energy_at_1_bar_kJ_mol": {"100 °C": 28.4, "200 °C": 31.2, "300 °C": 34.0, "400 °C": 36.8}, "paths": [{"whole_spin": "singlet", "tries": 72, "path": "The lowest found. A lower one may exist.", "stages": [{"no_barrier": "On the potential the free products can fall together into the reactants' complex with no barrier. ωB97X-D3(BJ) single points at 20 places on that approach, from +1 to -164 kJ/mol over those molecules in their lowest spins, show none over 4 kJ/mol, though one between two of them wouldn't show, and that functional and basis tend to bind more than ωB97M-V does."}], "lowest_complexes_found": [{"what": "the reactants' complex", "enthalpy_over_the_free_reactants_at_298_K_kJ_mol": {"ωB97M-V": -121.2, "PW6B95-D3(BJ)": -117.6, "PBE0-D3(BJ)": -118.4, "r²SCAN-D4": -121.5, "range": "3.9 kJ/mol, 3% of their mean size", "signs": "agree"}, "entropy_at_298_K_J_mol_K": -157.3, "parting": ["Al–Cl 2.12 Å, order 1.11", "H–O 0.97 Å, order 0.93"], "forming": ["Al–O 1.91 Å, order 0.57", "H–Cl 3.53 Å, order 0.00"], "charge_on_the_first_reactants_atoms_e": -0.33}]}], "rates": {"no_saddle": "The methods enter only by the reaction's free energy, so their agreement says nothing of the rate's error.", "°C": [100, 200, 300, 400], "log10_rate_constant_cm3_per_molecule_and_s": {"ωB97M-V": [-13.4, -12.8, -12.4, -12.1], "PW6B95-D3(BJ)": [-13.5, -12.9, -12.5, -12.2], "PBE0-D3(BJ)": [-14.0, -13.3, -12.8, -12.5], "r²SCAN-D4": [-13.5, -12.9, -12.5, -12.2], "CCSD(T)": [-13.3, -12.7, -12.3, -12.1], "range": [0.7, 0.6, 0.5, 0.4]}, "ωB97M-V_log10_chance_per_collision": [-4.0, -3.5, -3.1, -2.9], "ωB97M-V_limited_at_300_°C_by": "the products' parting, so this is only a ceiling, and the need to line up can make the real rate far lower"}, "doubts": ["Some of these results are doubtful; see the notes after them."], "notes_on_the_results": {"doubts": ["At 100 °C and 1 bar a complex's free energy in ωB97M-V is 62 kJ/mol under both the free reactants' and the products'. So once collisions have cooled it the pair can be held there, and the products may come far more slowly than this rate, which counts only free reactants."]}, "run_times": ["search over shapes, conformers and spins, with the learned potential OrbMol-v2, 4 runs (2 to 12 atoms): 10 to 40 s each on 4 vCPUs (AMD EPYC).", "ωB97X-D3(BJ) relaxations and vibrations, and single points in four functionals, in PySCF, 2 runs (8 to 12 atoms): 196 to 267 s each on 8 vCPUs (AMD EPYC).", "ωB97X-D3(BJ) relaxations and vibrations, and single points in four functionals, in PySCF, 2 runs (2 to 6 atoms): 8 to 31 s each on 4 vCPUs (AMD EPYC).", "search for a reaction's path, with the learned potential OrbMol-v2 (14 atoms): 392 s on 16 vCPUs (AMD EPYC).", "ωB97X-D3(BJ) single points along a path, in PySCF (14 atoms): 150 s on 8 vCPUs (AMD EPYC).", "ωB97X-D3(BJ) relaxation of a complex, its vibrations, and single points in four functionals, in PySCF (14 atoms): 667 s on 8 vCPUs (AMD EPYC).", "CCSD(T) in a triple-zeta basis, and MP2 in that and a quadruple-zeta one, in PySCF (8 atoms): 258 s on 8 vCPUs (AMD EPYC).", "CCSD(T) in a triple-zeta basis, and MP2 in that and a quadruple-zeta one, in PySCF, 2 runs (2 to 6 atoms): 4 to 21 s each on 4 vCPUs (AMD EPYC).", "CCSD(T) in a triple-zeta basis, and MP2 in that and a quadruple-zeta one, in PySCF (12 atoms): 403 s on 16 vCPUs (AMD EPYC)."]}